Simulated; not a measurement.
{"material": "a (111) superlattice of perovskite SrTiO₃ and LaAlO₃, with 1 and 1 planes of cations in turn, stress-free", "wanted": "its energy against competing phases", "series": ["a (111) superlattice of perovskite SrTiO₃ and another oxide, with 1 and 1 planes of cations in turn, stress-free: that oxide changes", "a (hkl) superlattice of perovskite SrTiO₃ and LaAlO₃, with 1 and 1 planes of cations in turn, stress-free: the layers' plane changes", "a (111) superlattice of perovskite SrTiO₃ and LaAlO₃, stress-free: the number of planes of each changes"], "method": "Plane-wave PAW DFT in VASP 6.6.1 (a patched build, r10), at 0 K and without spin, in a neutral periodic cell, Sr₄La₄Ti₄Al₄O₂₄. It has a cutoff of 600 eV, mostly the GW potentials, a correction for Pulay stress, and 8 k-points, moved a quarter of a step off Γ. The learned potential PET-MAD searched for distortions from 34 shaken starts, and PBEsol relaxed its lowest 3 minima and went on from the lowest. Each functional relaxed the atoms and the lattice itself, and went on downhill wherever a vibration at Γ was unstable, alone or with a strain, whose stiffness was taken from the learned potential. So only distortions with this cell's period were tried. Each other phase has its own search and relaxations, in a cell and on a k-mesh of its own. HSE06's energies are for the r²SCAN+rVV10 structures, as PBEsol's on a fine k-mesh plus the hybrid's change from it on a coarse one.", "definitions": "A formula unit is that of the undoped host, SrTiO₃, with its share of any added or missing atoms. Energies have no zero-point or thermal part, and no surfaces. A cell's framework is the bonds of the cations on Ti's sites, up to 1.3 times each one's mean length. The cell counts as its phase while it keeps most of the ideal framework's bonds, gains few others, and keeps roughly its shape, so it may be tilted, distorted, or rebuilt around a dopant. Coordinations are Hoppe's effective ones. Other compounds of these elements, which weren't tried, may lie lower.", "known_errors": ["These energies have no check against measurements for such oxides.", "No superlattice has a check against measurements.", "In four cases, finer k-meshes moved these energies by up to 1.5 meV per formula unit (6% of that difference), and HSE06's by up to 4 meV (1% of that one).", "The learned potential slightly favours polar forms. Of the first 135 cells that were searched again from another seed, two ended lower, by 1 and 4 meV per formula unit. "], "a_formula_unit_could_split_into": {"perovskite SrTiO₃": 0.5, "perovskite LaAlO₃": 0.5}, "its energy over the compounds into which it could split, in meV per formula unit": {"r²SCAN+rVV10": 40.7, "PBEsol": 39.2, "LDA": 30.4, "HSE06": 51.2, "methods_agree_on_the_sign": "yes"}, "each_phase_in_r²SCAN+rVV10": {"perovskite": {"space_group": "I-4", "a_b_c_A": [3.826, 3.826, 3.851], "volume_per_formula_unit_A3": 56.37, "mean_bond_A_and_coordination": {"Sr": [2.693, 11.5], "La": [2.669, 11.0], "Al": [1.9, 6.0], "Ti": [1.949, 6.0]}, "framework's_bonds": {"ideal": 48, "lost": 0, "new": 0}, "largest_shift_from_an_ideal_site_A": 0.21, "HSE06_gap_eV": 4.63}, "perovskite SrTiO₃": {"space_group": "Cc", "a_b_c_A": [3.899, 3.899, 3.894], "volume_per_formula_unit_A3": 59.2, "mean_bond_A_and_coordination": {"Sr": [2.743, 11.7], "Ti": [1.949, 5.9]}, "framework's_bonds": {"ideal": 24, "lost": 0, "new": 0}, "largest_shift_from_an_ideal_site_A": 0.13, "HSE06_gap_eV": 3.49}, "perovskite LaAlO₃": {"space_group": "Imma", "a_b_c_A": [3.784, 3.775, 3.784], "volume_per_formula_unit_A3": 54.04, "mean_bond_A_and_coordination": {"La": [2.65, 11.4], "Al": [1.896, 6.0]}, "framework's_bonds": {"ideal": 24, "lost": 0, "new": 0}, "largest_shift_from_an_ideal_site_A": 0.18, "HSE06_gap_eV": 5.15}}, "run_times": ["a search with the learned potential PET-MAD, 3 runs (20 to 40 atoms): 97 to 249 s each on 16 vCPUs (AMD EPYC).", "PBEsol relaxation in VASP, 4 runs (40 atoms): 194 to 610 s each on 32 vCPUs (AMD EPYC).", "PBEsol forces on displaced atoms in VASP, 2 runs (40 atoms): 915 to 1,228 s each on 32 vCPUs (AMD EPYC).", "r²SCAN+rVV10 relaxation in VASP, 2 runs (40 atoms): 782 to 1,298 s each on 32 vCPUs (AMD EPYC).", "PBEsol permittivity and Born charges by perturbation theory in VASP, 2 runs (40 atoms): 1,566 to 1,840 s each on 32 vCPUs (AMD EPYC, Intel Xeon).", "r²SCAN+rVV10 forces on displaced atoms in VASP, 2 runs (40 atoms): 703 to 983 s each on 32 vCPUs (AMD EPYC).", "r²SCAN+rVV10 relaxation under constant forces in VASP, 5 runs (40 atoms): 888 to 1,851 s each on 32 vCPUs (AMD EPYC, Intel Xeon).", "r²SCAN+rVV10 levels on a fine mesh in VASP (40 atoms): 662 s on 32 vCPUs (Intel Xeon).", "PBEsol relaxation under constant forces in VASP, 2 runs (40 atoms): 724 to 791 s each on 32 vCPUs (AMD EPYC).", "PBEsol levels on a fine mesh in VASP, 2 runs (40 atoms): 470 to 1,286 s each on 32 vCPUs (AMD EPYC).", "LDA relaxation in VASP (40 atoms): 679 s on 32 vCPUs (AMD EPYC).", "LDA forces on displaced atoms in VASP (40 atoms): 377 s on 32 vCPUs (Intel Xeon).", "LDA permittivity and Born charges by perturbation theory in VASP (40 atoms): 1,009 s on 32 vCPUs (AMD EPYC).", "LDA relaxation under constant forces in VASP, 2 runs (40 atoms): 626 s each on 32 vCPUs (AMD EPYC).", "LDA levels on a fine mesh in VASP (40 atoms): 323 s on 32 vCPUs (Intel Xeon).", "HSE06 single point in VASP, 3 runs (20 to 40 atoms): 255 to 677 s each on 32 vCPUs (AMD EPYC).", "dielectric-dependent hybrid single point in VASP (40 atoms): 845 s on 32 vCPUs (AMD EPYC).", "PBEsol relaxation in VASP, 6 runs (20 atoms): 97 to 380 s each on 16 vCPUs (AMD EPYC, Intel Xeon).", "PBEsol forces on displaced atoms in VASP, 4 runs (20 atoms): 868 to 1,289 s each on 16 vCPUs (AMD EPYC, Intel Xeon).", "r²SCAN+rVV10 relaxation in VASP, 3 runs (20 atoms): 293 to 1,237 s each on 16 vCPUs (AMD EPYC).", "PBEsol permittivity and Born charges by perturbation theory in VASP, 2 runs (20 atoms): 805 to 1,308 s each on 16 vCPUs (AMD EPYC).", "r²SCAN+rVV10 forces on displaced atoms in VASP, 5 runs (20 atoms): 537 to 840 s each on 16 vCPUs (AMD EPYC).", "LDA relaxation in VASP, 2 runs (20 atoms): 229 to 856 s each on 16 vCPUs (AMD EPYC).", "LDA forces on displaced atoms in VASP, 3 runs (20 atoms): 135 to 360 s each on 16 vCPUs (AMD EPYC).", "PBEsol levels on a fine mesh in VASP, 2 runs (20 atoms): 130 to 176 s each on 16 vCPUs (AMD EPYC)."]}